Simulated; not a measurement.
{"formula": "Ga3Sn5F19", "space_group": "I4cm", "property": "Bader charges", "method": {"name": "r²SCAN, with Bader's analysis of the density", "program": "our DFT code", "known_error": "In our tests on over 100 crystals, our DFT code's and VASP's mean charges of an element differed by 0.01 e in the median, and by about 0.3 e at most, in perchlorates, where our DFT code's match a calculation with all the electrons."}, "notes": ["A Bader charge is not an oxidation state: in a salt it's usually smaller, and in an alloy it also counts how the atoms share the space.", "Our own script averages the atoms' charges, and gives any maximum of the density on a bond between two like atoms of a non-metal or metalloid to those atoms.", "The values leave out spin–orbit coupling.", "The remaining notes are on the crystal's structure and ground state.", "The gap of a halide in r²SCAN is typically 25 to 35% too narrow, by our tests."], "values": {"mean_charges_e": {"Ga": 2.2, "Sn": 1.67, "F": -0.79}, "mean_basin_volumes_Å3": {"Ga": 6.6, "Sn": 21.5, "F": 14.4}}, "structure": {"cell": {"a": 14.268, "c": 7.912}, "sites": [["Ga", "4a", 0, 0, 0], ["Ga", "8c", 0.1583, 0.6583, 0.2317], ["Sn", "4b", 0.5, 0, 0.0965], ["Sn", "16d", 0.0719, 0.2279, 0.1489], ["F", "4a", 0, 0, 0.2571], ["F", "8c", 0.0702, 0.5702, 0.318], ["F", "8c", 0.1183, 0.6183, 0.6619], ["F", "8c", 0.2411, 0.7411, 0.1391], ["F", "16d", 0.0326, 0.1268, 0.5119], ["F", "16d", 0.0571, 0.3097, 0.5809], ["F", "16d", 0.1088, 0.2519, 0.8876]], "relaxed_in": "r²SCAN", "starting_structure": "a guess, made by putting other elements into another crystal's structure, and relaxing or resizing it with learned potentials"}, "ground_state": {"method": "r²SCAN", "program": "our DFT code", "energy_above_hull_meV_per_atom": 6, "magnetic_order": "none"}, "run_times": {"this_property": ["Our DFT code, r²SCAN single point with Bader charges (54 atoms, 45 k-points): 32 s on 16 vCPUs (AMD EPYC)."]}}